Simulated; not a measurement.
{"formula": "YNiGa2Al4", "space_group": "P4/mmm", "property": "plasma frequency and Fermi velocity", "method": {"name": "r²SCAN", "program": "The DFT code and BoltzTraP2 26.3.1", "known_error": "In our tests on 28 metals, its plasma frequencies missed the measured ones by 13% in the median and were mostly too high, most of all in the magnets Fe and FeSn, at 1.7 and 2.6 times the measured."}, "notes": ["BoltzTraP2 interpolated the bands from 918 irreducible k-points. The sums over the Fermi surface are at 300 K, without spin–orbit coupling. The plasma frequency is Drude's, unscreened. All electrons are taken to have one mean free path λ, which isn't calculated. Correlations that make electrons heavier are left out."], "structure": {"cell": {"a": 4.088, "c": 8.211}, "sites": [["Y", "1a", 0, 0, 0], ["Ni", "1b", 0, 0, 0.5], ["Ga", "2h", 0.5, 0.5, 0.1453], ["Al", "4i", 0, 0.5, 0.3375]], "relaxed_in": "r²SCAN", "starting_structure": "a guess, made by putting other elements into a known structure and scaling its cell"}, "values": {"plasma_frequency_eV": 4.58, "rms_fermi_velocity_1e5_m_per_s": 8.89, "resistivity_times_mean_free_path_1e-16_ohm_m2": 22.0, "lowest_plasma_frequency_eV": 4.46, "highest_plasma_frequency_eV": 4.63, "resistivity_times_mean_free_path_along_best_axis_1e-16_ohm_m2": 20.6, "resistivity_times_mean_free_path_along_worst_axis_1e-16_ohm_m2": 22.8}, "ground_state": {"method": "r²SCAN", "program": "dft", "energy_above_hull_meV_per_atom": 0, "magnetic_order": "none"}, "notes_on_the_results": {"notes": ["The plasma frequency is 4.63 eV in the ab plane and 4.46 along c, with a root mean square of 4.58. On their own k-mesh, these sums have 0.17 states per eV and atom at the Fermi level.", "The resistivity times λ is 22.8 × 10⁻¹⁶ Ω m² in the ab plane and 20.6 along c, with a harmonic mean of 22.0."]}, "run_times": {"this_property": ["r²SCAN single point with band energies, 2 runs (8 atoms, 384 k-points): 12 s (bands at 65 k-points) and 13 s (bands at 160 k-points) on 4 vCPUs (AMD EPYC).", "r²SCAN single point with band energies, 5 runs (8 atoms, 384 k-points): from 7 s (bands at 320 k-points) to 10 s (bands at 918 k-points) on 16 vCPUs (AMD EPYC), summing to 44 s.", "BoltzTraP2, band interpolation and Boltzmann transport, 4 runs (8 atoms, 4 bands): from 9 s (65 irreducible k-points) to 15 s (918 irreducible k-points) on 4 vCPUs (AMD EPYC), summing to 46 s.", "Together these used 16 vCPU-minutes."]}}